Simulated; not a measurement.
{"formula": "RaRhF5", "space_group": "Immm", "property": "orbital make-up of the electronic states", "method": {"name": "r²SCAN, with Löwdin's projections of the states", "program": "our DFT code", "known_error": "In our tests on 61 crystals, our DFT code and VASP agreed within 0.05 eV on a centre and 1 point on a share nine times in ten, but another choice of orbitals often changes a share by 10 to 60% of itself, and typically moves a centre by 0.1 eV, or by 0.3 for an early metal's d and 0.7 for a metal's p."}, "notes": ["Our DFT code projects the states on free atoms' orbitals, made orthogonal by Löwdin's method, and our own script averages over energy, so counts and shares are approximate.", "A shell's centre is the mean energy of the middle 80% of its filled states, over all its element's atoms, and its marks are the means around their 10% and 90% points. Its count includes its share of the bonds, so a formally empty shell has one too.", "What a shell has below the lowest energy that is counted, as in the 2s bands of N, O and F, is left out, so its count can be short.", "Energies are from the valence-band top, and states are counted down to −12 eV. A shell may have gaps between its marks, so its centre is a mean and needn't be a level. Weight in a distant band can pull a mark far out, and the centre too.", "The shares of the highest filled and the lowest empty state are means over any states that are degenerate with them. Those within 0.3 eV can differ, since a flatter band nearby can outweigh that state.", "The rest of the states lies in shells that aren't named, such as most elements' outer s, or in no orbital, as between the atoms. Most metals' empty p shells aren't projected on, so their neighbours' counts and shares take in part of that weight.", "The empty d shell of Ra is projected on for the shares, and not for the counts.", "The d shell of Ra is wide enough to take in part of the neighbours' states, so its weight in the filled states can be too high.", "The values leave out spin–orbit coupling.", "The remaining notes are on the crystal's structure and ground state.", "Nearly all the compounds of Ra from which the hull is built are copies of like elements' compounds, so a missing competing phase is likelier than usual."], "caution": "The crystal's structure or ground state is in some doubt; see the notes after the results.", "values": {"filled_shells": {"Rh 4d": {"electrons_per_atom": 7.1, "centre_eV": -2.09, "lower_mark_eV": -5.9, "upper_mark_eV": -0.1}, "F 2p": {"electrons_per_atom": 5.6, "centre_eV": -4.05, "lower_mark_eV": -6.0, "upper_mark_eV": -2.2}}, "shares_within_0.3_eV_of_the_valence_band_top_percent": {"Rh 4d": 71, "F 2p": 27, "Ra 6d": 1, "the rest": 1}, "shares_within_0.3_eV_of_the_conduction_band_bottom_percent": {"Rh 4d": 76, "F 2p": 12, "Ra 6d": 1, "the rest": 10}, "shares_of_the_highest_filled_state_percent": {"Rh 4d": 67, "F 2p": 31, "the rest": 2}, "shares_of_the_lowest_empty_state_percent": {"Rh 4d": 77, "F 2p": 9, "Ra 6d": 2, "the rest": 11}}, "structure": {"cell": {"a": 4.137, "b": 6.049, "c": 8.399}, "sites": [["Ra", "2a", 0, 0, 0], ["Rh", "2c", 0.5, 0.5, 0], ["F", "2d", 0.5, 0, 0.5], ["F", "8l", 0, 0.2471, 0.3485]], "relaxed_in": "r²SCAN", "starting_structure": "a guess, made by putting other elements into another crystal's structure, with its cell estimated from like compounds, by learned potentials and a fit to DFT's volumes"}, "ground_state": {"method": "r²SCAN", "program": "our DFT code", "energy_above_hull_meV_per_atom": 18, "magnetic_order": "none"}, "notes_on_the_results": {"notes": ["The remaining notes are on the crystal's structure and ground state.", "The crystal's relaxation began in space group C2/c with 14 atoms in the primitive cell, and ended within 0.03 Å of the higher symmetry of space group Immm.", "In r²SCAN, a gap as narrow as this crystal's is often half the real one, or less."]}, "run_times": {"this_property": ["Our DFT code, r²SCAN single point with density of states, 2 runs (7 atoms, 8×8×8 k-mesh, 15×15×15 k-mesh for the density of states): 7 to 9 s each on 16 vCPUs (AMD EPYC).", "Of these, the runs added for the analysis of the shells (methods run: r²SCAN) used 2.4 vCPU-minutes.", "Of these, the runs added for the analysis of the band edges (methods run: r²SCAN) used 1.9 vCPU-minutes.", "A calculation may also rest on runs that weren't added for it."]}}